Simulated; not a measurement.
{"title": "Diffusion of Rh through TaB₂, as an interstitial", "series": ["Guests in TaB₂, between the sites", "Rh in conducting borides, oxides and phosphides, between the sites"], "method": "Plane-wave PAW DFT in our DFT code, in a neutral periodic cell of the ideal crystal, of fixed size, at 0 K, with no zero-point energy or spin–orbit coupling. The learned potentials PET-MAD-S 1.6 and PET-OMat-S 1.0 proposed starting structures, and give none of the values. r²SCAN relaxed them with quicker settings: a 2×2×2 k-mesh, a smearing of 0.2 eV, coarser grids, larger cores for a host's late metals, and plane waves that fade out around 390 eV. r²SCAN's energies are single points at those structures, on a 6×6×5 mesh (interpolated from a coarser one) with that cutoff at 450 eV and a search for lower electronic and magnetic states, and are extrapolated from a smearing of 0.1 eV to none. PBEsol, RPBE and optB86b-vdW gave single points on the coarse mesh, with spin only where r²SCAN has moments and with those structures stretched to each one's own lattice, and take r²SCAN's correction for the mesh. Tantalum has 13 valence electrons.", "search": "As the barrier was high, each potential led a search of its own. In the one that is kept, the potential found 16 forms and tried 78 paths between them. Over both, r²SCAN made 70 relaxations, screened the saddles that could matter by single points, and made 60 climbing-image elastic bands, from bent starts. No saddle's vibrations were calculated. The search lets the guest push out a host atom that stays near, but adds no other defect to the ideal crystal. This is diffusion through the perfect lattice, while in a real film grain boundaries are often much faster.", "definitions": "The migration barrier is the highest saddle of the lowest path found on which the guest can travel without end, over the defect's lowest form. The highest saddle over the guest's own element is the solution energy plus the barrier. The guest comes from face-centred cubic Rh. A relaxation volume is by how much the defect would swell the crystal at a fixed shape (which the bulk modulus also assumes), and directions are on the conventional cell's three axes.", "known_errors": "Interstitials' barriers in compounds haven't been checked against measurements. In tests, a final mesh 1.6 times as dense moved 9 barriers by 0.01 eV on average (0.4% of their size, and 0.03 eV at most), and 21 vacancies' formation energies by 0.03 eV on average (1.4% of their size, and 0.13 eV at most). Cells of twice the size moved 14 barriers by 0.09 eV on average (3.0% of their size, and 0.39 eV at most), and 12 vacancies' formation energies by 0.07 eV on average (2.3% of their size, and 0.29 eV at most). VASP in our DFT code's place moved 7 barriers by 0.01 eV on average (0.3% of their size, and 0.02 eV at most), and 4 vacancies' formation energies by 0.01 eV on average (0.3% of their size, and 0.02 eV at most). The search can miss a lower path or form. Of 53 routes that a test searched again, twice as hard and with other potentials, 4 ended with a saddle or a resting form over 0.1 eV lower, and 2 with one that much higher, by up to 23% of the barrier. ", "host": {"name": "TaB₂", "structure": "AlB₂ type", "space_group": "P6/mmm (191)", "r²SCAN lattice constants, Å": [3.09, 3.09, 3.304], "r²SCAN bulk modulus, GPa": 315, "supercell": "192 sites, at least 12.36 Å from their images", "formation energy, eV per atom": {"r²SCAN": -0.68, "PBEsol": -0.71, "RPBE": -0.63, "optB86b-vdW": -0.66}, "r²SCAN mean Bader charges, e": {"Ta": 1.52, "B": -0.76}}, "values": {"migration barrier, eV": {"r²SCAN": 4.23, "PBEsol": 4.12, "RPBE": 4.12, "optB86b-vdW": 4.02}, "solution energy, eV": {"r²SCAN": 5.58, "PBEsol": 5.83, "RPBE": 5.34, "optB86b-vdW": 5.58}, "highest saddle over the guest's own element, eV": {"r²SCAN": 9.81, "PBEsol": 9.95, "RPBE": 9.45, "optB86b-vdW": 9.6}, "directions": "That barrier is for travel within the (0 0 1) plane or any equivalent.", "migration barrier in all three dimensions (an upper bound), eV": {"r²SCAN": 4.35, "PBEsol": 4.23, "RPBE": 4.21, "optB86b-vdW": 4.17}, "with the guest never resting on a host atom's site": {"lowest such form over the lowest of all, eV": {"r²SCAN": 4.07, "PBEsol": 3.92, "RPBE": 3.94, "optB86b-vdW": 3.86}, "migration barrier from that form, eV": {"r²SCAN": 0.18, "PBEsol": 0.22, "RPBE": 0.19, "optB86b-vdW": 0.18}}, "agreement": "r²SCAN, PBEsol, RPBE and optB86b-vdW put the migration barrier from 4.02 to 4.23 eV, a spread of 5% of r²SCAN's value."}, "rates": {"about": "Each is log₁₀ of a rate in s⁻¹, as ν exp(−E/kT) with that functional's energy. ν is 1.6 THz, the frequency in a sine-shaped well of the limiting hop's r²SCAN height, length and mass. That leaves out the entropy and the number of equivalent hops, which can add two or more decades, and an error of 0.1 eV is 0.75 decades at 400 °C.", "one interstitial's passages over the highest saddle": {"100 °C": {"r²SCAN": -44.9, "PBEsol": -43.4, "RPBE": -43.4, "optB86b-vdW": -42.1}, "400 °C": {"r²SCAN": -19.4, "PBEsol": -18.6, "RPBE": -18.6, "optB86b-vdW": -17.9}, "800 °C": {"r²SCAN": -7.6, "PBEsol": -7.1, "RPBE": -7.1, "optB86b-vdW": -6.7}}}, "the lowest form, in r²SCAN": {"form": "The guest is on a site of B, 0.04 Å from its centre. Empty or shared site: B (1.7 Å from the guest). An atom of B (2.0 Å from the guest) lies off the sites, 1.55 Å from an atom of B. An atom of B (2.0 Å from the guest) lies off the sites, 1.55 Å from an atom of B.", "guest's nearest atoms' distances, Å": {"B": [1.99, 1.99, 2.04, 2.04]}, "guest's moment, μB": 0.0, "relaxation volume, Å³": 24.2, "atoms around the guest (x y z from it, Å)": "B -1.69 1.04 0.00; B 1.69 1.04 0.00; B 0.00 -1.89 0.77; B 0.00 -1.89 -0.77; Ta 0.00 1.90 -1.79; Ta 0.00 1.90 1.79; Ta -1.65 -0.87 1.87; Ta 1.65 -0.87 1.87; Ta 1.65 -0.87 -1.87; Ta -1.65 -0.87 -1.87; B 1.42 -2.61 0.00; B -1.42 -2.61 0.00; B 3.10 0.04 0.00; B -3.10 0.04 0.00; B 1.56 2.74 0.00; B -1.56 2.74 0.00; B 0.00 0.04 3.35; B 0.00 0.04 -3.35; B 3.03 -1.73 0.00; B -3.03 -1.73 0.00"}, "the highest saddle, in r²SCAN": {"on a hop in which": "the guest moves 1.89 Å", "guest's nearest atoms' distances, Å": {"B": [2.08, 2.08, 2.08, 2.08], "Ta": [2.2, 2.2]}, "guest's Bader charge, e": -0.75, "guest's Bader volume, Å³": 13.0, "guest's moment, μB": 0.0, "relaxation volume, Å³": 26.2, "atoms around the guest (x y z from it, Å)": "B 0.80 -0.46 -1.86; B -0.80 0.46 -1.86; B 0.80 -0.46 1.87; B -0.80 0.46 1.87; Ta 1.09 1.91 0.01; Ta -1.10 -1.91 0.01; Ta 2.35 -1.37 0.01; Ta -2.35 1.37 0.01; B 2.33 0.48 -1.71; B -2.33 -0.48 -1.71; B 0.75 -2.26 -1.71; B -0.75 2.26 -1.71; B 2.33 0.48 1.72; B -2.33 -0.48 1.72; B 0.75 -2.26 1.72; B -0.75 2.26 1.72"}, "path": {"about": "Energies here are r²SCAN's with the quicker settings, over form A, which is the lowest with the final ones. These hops can be repeated without end, and each round advances the guest by 1.55 Å along [1 1 0] on average.", "forms": {"A": {"energy, eV": 0.0, "form": "The guest is on a site of B, 0.04 Å from its centre. Empty or shared site: B (1.7 Å from the guest). An atom of B (2.0 Å from the guest) lies off the sites, 1.55 Å from an atom of B. An atom of B (2.0 Å from the guest) lies off the sites, 1.55 Å from an atom of B."}, "B": {"energy, eV": 4.04, "form": "The guest lies off the sites, 1.58 Å from the nearest."}}, "hops": [{"from": "B", "to": "B", "in which": "the guest moves 1.89 Å", "top, eV": 4.24}]}, "notes_on_the_results": {"doubts": ["In r²SCAN this ideal crystal would gain by forming vacancies at any chemical potentials, so a real one probably differs from it, and nothing is given for an equilibrium."]}, "run_times": ["r²SCAN relaxation of the perfect supercell, in our DFT code (192 atoms): 106 s on 16 vCPUs (AMD EPYC).", "r²SCAN single points at the full cutoff, on the fine mesh with a search for lower electronic states, and on the coarse mesh, in our DFT code (192 atoms): 583 s on 16 vCPUs (AMD EPYC).", "single points in PBEsol, RPBE, optB86b-vdW, in our DFT code (192 atoms): 155 s on 8 vCPUs (AMD EPYC).", "relaxations of a reference crystal or molecule in each functional, in our DFT code, 8 runs (1 to 36 atoms): 5 to 37 s each on 8 vCPUs (AMD EPYC).", "a search for forms and paths with the learned potential PET-OMat-S 1.0, which only proposes structures (193 atoms): 5,731 s on 8 vCPUs (AMD EPYC).", "a stretch of the search for the lowest path, which is many r²SCAN relaxations and elastic bands, in our DFT code, 2 runs (193 atoms): 1,179 to 1,454 s each on one H100.", "a search for forms and paths with the learned potential PET-MAD-S 1.6, which only proposes structures (193 atoms): 6,737 s on 8 vCPUs (AMD EPYC).", "r²SCAN single points at the full cutoff, on the fine mesh with a search for lower electronic states, and on the coarse mesh, in our DFT code, 5 runs (193 atoms): 34 to 40 s each on one H100.", "single points in PBEsol, RPBE, optB86b-vdW, in our DFT code (193 atoms): 34 s on one H100."]}